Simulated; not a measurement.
{"material": "P4/mbm Mo₃B₂(100) on R-3m Bi₂Te₂Se(0001)", "family": "metals on semiconductors and insulators", "design": {"substrate": "Bi2Te2Se", "film": "Mo3B2", "fit": 1}, "method": "One abrupt interface between two stoichiometric slabs in vacuum, at 0 K, with the film strained to the substrate. Indices are on the axes of each space group's standard setting. Each crystal was relaxed beforehand in r²SCAN+rVV10 in VASP. The learned potential PET-MAD ranked its faces and endings, and with D3 chose the arrangement, and but for magnetic metals and some other magnets set the film's thinning and inner displacements and each slab's far face, which DFT holds as they are. r²SCAN+rVV10 in our DFT code (PAW, 480 eV, dipole correction) relaxed up to 6 Å on each side of the interface, and the same atoms of each slab alone, for up to three pairs of endings. The values are those of the pair with the highest work of separation less the cost of its two cuts, which is the potential's less what the bare slabs gain in DFT. Band edges are those of the unstrained bulk crystals in HSE06, plus any spin–orbit shift, lined up by the atoms' potentials in each slab's middle, and followed to the interface along any field there. The spin–orbit shifts of Bi₂Te₂Se are HSE06's own, on that build. They're how far the whole zone's edges move, against the mean potential, when the coupling is turned on.", "check_against_measurements": {"summary": "The barriers were compared with published measurements on 249 pairs, whatever face was measured and with a pair's two barriers related by its measured gap, and were 0.45 eV off for electrons and 0.53 for holes (root mean square), with the largest misses on wide gaps. Their differences between two substrates under one metal beat predicting none, though for electrons only narrowly without the gaps of over 5 eV, but those between two metals on one substrate didn't: they were 0.44 eV off against 0.38, though 70% of those measured at 0.2 eV or more had the right sign. The works were compared with those of 62 pairs, mostly from liquid drops on ceramics or glass and then raised by 28% (the median by which the solid metals' calculated surface energies exceed their liquids' measured surface tensions), and were 0.76 J/m² too high on average, most of all on nitrides, SiC and diamond, and their differences were worse than predicting none (1.04 against 0.54 J/m²). The dipole is unchecked. Where two metals' barriers were calculated to differ by 0.65 eV or more, the measured difference was typically a third of that, so a ranking of metals is the calculation's, and may not hold in real contacts. The 25 electron barriers that were calculated at 0.6 eV or less, with 1.5 eV or more for holes, were 0.5 eV too low on average. About a fifth of the library was added after this comparison: most of its magnets, ordered alloys and semimetals, every crystal of over 24 atoms, and those with Pr, Nd or a noble gas. Eleven electron barriers with those metals, seven of them Cr's, were then 0.77 eV off, or 0.43 without Cr on BN, which was 2.2 eV too low. Three more were stopped unfinished.", "properties": {"electron barrier": {"bar": "missed, with an error in a change of substrate of 0.63 eV, against a bar of 0.40 and 1.31 for predicting no change", "least_change_taken_as_resolved": "0.65 eV"}, "hole barrier": {"bar": "missed, with an error in a change of substrate of 0.80 eV, against a bar of 0.40 and 1.71 for predicting no change", "least_change_taken_as_resolved": "0.8 eV"}}, "failed": {"a barrier's change between two metals on one substrate": "an error of 0.44 eV, against a bar of 0.40 and 0.38 for predicting no change", "work of separation": "an error in a change of 1.04 J/m², against a bar of 0.45 and 0.54 for predicting no change"}}, "known_limit": "Against measurements of liquid metals on crystals with a gap, this method's works of separation did worse than predicting no change. They are those of ideal, clean faces, and can be many times the measured ones, above all on diamond, SiC and nitrides. Our DFT code often warns that a k-mesh, which is shifted off Γ, lacks the crystal's symmetry. For 107 bulk crystals with that warning, the HSE06 gaps were within 0.1 eV of VASP's. Its effect on the slabs is untested.", "warnings": ["Nothing tests how far the two crystals would react in time, or whether this interface could be grown. Other faces, endings or oxygen contents can give very different values."], "caution": "Some of these results are doubtful; see the notes after them.", "substrate": {"formula": "Bi2Te2Se", "space_group": "R-3m", "lattice_lengths_A": [4.306, 4.306, 30.945], "face": "(0001)", "cells_in_the_ending": 1, "outer_planes_before_relaxing": "Te, Bi at 1.8 Å", "on_the_relaxed_bare_face": "each element's outermost atom lies at a depth of 0.0 Å for Te, 1.8 Å for Bi and 3.6 Å for Se", "hse06_gap_eV": 0.24, "r2scan_rvv10_gap_without_spin_orbit_coupling_eV": 0.54, "spin_orbit_coupling_included": true, "bare_ionisation_energy_eV": 5.41, "bare_electron_affinity_eV": 5.17}, "film": {"formula": "Mo3B2", "space_group": "P4/mbm", "lattice_lengths_A": [6.01, 6.01, 3.142], "face": "(100)", "cells_in_the_ending": 1, "outer_planes_before_relaxing": "Mo, B at 0.7 Å, Mo at 1.0 Å, Mo at 2.0 Å", "on_the_relaxed_bare_face": "each element's outermost atom lies at a depth of 0.0 Å for Mo and 0.7 Å for B", "note": "The lattice lengths are the unstrained crystal's, and the bare levels the strained film's.", "bare_work_function_eV": 3.88}, "fit": "5 cells of Mo₃B₂(100) on 6 of Bi₂Te₂Se(0001), with [012] along [1-210], in 96.4 Å² and 190 atoms; the film is strained by +4.0% and −1.9% in the plane and −0.5% along its normal", "values": {"electron_barrier_eV": null, "hole_barrier_eV": null, "work_of_separation_J_per_m2": 2.03, "shortest_distance_across_A": 2.35, "interface_dipole_eV": null}, "standard_errors": {"work_of_separation_J_per_m2": 0.16, "electron_barrier_eV": null, "hole_barrier_eV": null, "interface_dipole_eV": null, "shortest_distance_across_A": 0.03}, "definitions": {"electron_barrier_eV": "The substrate's conduction edge less the Fermi level.", "hole_barrier_eV": "The Fermi level less the substrate's valence edge.", "work_of_separation_J_per_m2": "The energy to part the interface into two relaxed slabs, with the film still strained.", "shortest_distance_across_A": "The shortest distance between an atom of the substrate and one of the film.", "interface_dipole_eV": "How far joining raises the film's levels against the substrate's, from where a common vacuum level puts them.", "standard_errors": "Rough allowances for tied endings, a field in a slab, charge in r²SCAN's bands or a semimetal's gap on the k-mesh. They aren't statistical, and leave out the method's own error."}, "search": ["the learned potential PET-MAD, with D3's dispersion, relaxed 48 placings of 3 pairs of endings, and has a work of separation of 2.12 J/m² for this one", "Bi₂Te₂Se ends, before relaxing and in one cell of its face, in Te, Bi at 1.8 Å", "Mo₃B₂ ends, before relaxing and in one cell of its face, in Mo, B at 0.7 Å, Mo at 1.0 Å, Mo at 2.0 Å"], "other_endings": null, "bonding": "shortest distance across 2.35 Å (B–Te, the film's atom first); contacts within 1.17 times their covalent radii and 0.7 Å of both atoms' shortest: B–Te 4.2 per nm² at 2.35–2.39 Å, Mo–Te 16.6 per nm² at 2.72–2.95 Å, Mo–Bi 4.2 per nm² at 2.90–3.20 Å", "structure": {"cell_A": [[-8.613, 0.0, 0.0], [2.153, -11.188, 0.0], [0.0, 0.0, 56.0]], "symbols": "Te Bi Se Bi Te Te Bi Se Bi Te Te Bi Se Bi Te Te Bi Se Bi Te Te Bi Se Bi Te Te Bi Se Bi Te Te Bi Se Bi Te Te Bi Se Bi Te Te Bi Se Bi Te Te Bi Se Bi Te Te Bi Se Bi Te Te Bi Se Bi Te Te Bi Se Bi Te Te Bi Se Bi Te Te Bi Se Bi Te Te Bi Se Bi Te Te Bi Se Bi Te Te Bi Se Bi Te B Mo Mo B Mo B Mo Mo B Mo B Mo Mo B Mo B Mo Mo B Mo B Mo Mo B Mo B Mo Mo B Mo B Mo Mo B Mo B Mo Mo B Mo B Mo Mo B Mo B Mo Mo B Mo B Mo Mo B Mo B Mo Mo B Mo B Mo Mo B Mo B Mo Mo B Mo B Mo Mo B Mo B Mo Mo B Mo B Mo Mo B Mo B Mo Mo B Mo B Mo Mo B Mo B Mo Mo B Mo", "substrate_atoms": 90, "positions_from_the_learned_potential_A": [[-4.3, -7.45, 7.4], [-2.15, -6.21, 9.16], [-4.3, -4.97, 11.01], [0.0, -7.46, 12.84], [-2.15, -6.22, 14.6], [-4.31, -4.97, 17.71], [0.0, -7.46, 19.47], [-2.15, -6.22, 21.31], [-4.31, -4.97, 23.16], [-2.15, -3.73, 24.92], [-2.15, -6.22, 28.02], [-4.31, -4.97, 29.78], [-4.3, -7.45, 31.57], [-2.31, -6.2, 32.98], [-4.57, -5.72, 36.38], [-6.45, -3.72, 7.4], [-4.3, -2.48, 9.16], [-6.45, -1.24, 11.01], [-2.15, -3.73, 12.84], [-4.31, -2.49, 14.6], [-6.46, -1.24, 17.71], [-2.15, -3.73, 19.47], [-4.31, -2.49, 21.31], [-6.46, -1.24, 23.16], [-4.31, -0.0, 24.92], [-4.31, -2.49, 28.02], [-6.46, -1.24, 29.78], [-6.49, -3.62, 31.67], [-3.73, -2.83, 35.14], [-6.77, -1.61, 36.67], [0.01, -7.45, 7.4], [-6.45, -6.21, 9.16], [0.0, -4.97, 11.01], [-4.31, -7.46, 12.84], [-6.46, -6.22, 14.6], [0.0, -4.97, 17.71], [-4.31, -7.46, 19.47], [-6.46, -6.22, 21.31], [0.0, -4.97, 23.16], [-6.46, -3.73, 24.92], [-6.46, -6.22, 28.02], [0.0, -4.97, 29.78], [-0.16, -7.48, 31.68], [0.84, -7.15, 35.21], [-0.64, -4.36, 35.24], [-2.14, -3.72, 7.4], [0.01, -2.48, 9.16], [-2.15, -1.24, 11.01], [-6.46, -3.73, 12.84], [-0.0, -2.49, 14.6], [-2.15, -1.24, 17.71], [-6.46, -3.73, 19.47], [-0.0, -2.49, 21.31], [-2.15, -1.24, 23.16], [-0.0, -0.0, 24.92], [0.0, -2.49, 28.02], [-2.15, -1.24, 29.78], [-2.17, -3.87, 31.63], [-7.59, -1.92, 33.45], [-1.67, -0.75, 35.96], [-2.14, -11.18, 7.4], [0.01, -9.94, 9.16], [-2.15, -8.7, 11.01], [2.15, -11.19, 12.84], [-0.0, -9.94, 14.6], [-2.15, -8.7, 17.71], [2.15, -11.19, 19.47], [0.0, -9.94, 21.31], [-2.15, -8.7, 23.16], [-0.0, -7.46, 24.92], [0.0, -9.94, 28.02], [-2.15, -8.7, 29.78], [-1.99, -11.14, 31.51], [-0.16, -9.95, 33.23], [-2.02, -8.22, 36.41], [-6.45, -11.18, 7.4], [-4.3, -9.94, 9.16], [-6.45, -8.7, 11.01], [-2.15, -11.19, 12.84], [-4.31, -9.94, 14.6], [-6.46, -8.7, 17.71], [-2.15, -11.19, 19.47], [-4.31, -9.94, 21.31], [-6.46, -8.7, 23.16], [-4.31, -7.46, 24.92], [-4.31, -9.94, 28.02], [-6.46, -8.7, 29.78], [-0.01, -0.02, 31.66], [-2.87, -11.03, 34.67], [-5.67, -9.39, 35.33], [-0.13, -10.39, 48.6], [-0.09, -8.13, 48.29], [-2.17, -10.28, 47.61], [-6.63, -8.19, 47.21], [0.32, -9.92, 46.45], [-3.5, -0.47, 45.91], [0.67, -7.31, 45.45], [-1.54, -9.61, 44.53], [0.79, -9.43, 44.2], [-4.0, -0.99, 43.52], [-0.19, -10.45, 42.84], [-0.03, -8.06, 42.5], [-2.18, -10.3, 41.57], [-6.63, -8.21, 41.23], [0.31, -9.95, 40.57], [-3.48, -0.48, 39.8], [0.66, -7.35, 39.5], [-1.49, -9.65, 38.65], [0.82, -9.37, 38.36], [-4.13, -1.08, 37.44], [-0.13, -1.44, 48.6], [-6.55, -10.37, 48.29], [-2.17, -1.33, 47.61], [-4.48, -10.43, 47.21], [-8.3, -0.97, 46.45], [-1.35, -2.71, 45.91], [-5.79, -9.55, 45.45], [-1.54, -0.66, 44.53], [-7.82, -0.48, 44.2], [-1.85, -3.23, 43.52], [-0.19, -1.5, 42.84], [-6.49, -10.3, 42.5], [-2.19, -1.36, 41.56], [-4.48, -10.43, 41.24], [-8.3, -1.0, 40.57], [-1.37, -2.7, 39.82], [-5.81, -9.58, 39.47], [-1.51, -0.64, 38.65], [-7.82, -0.41, 38.39], [-1.87, -3.22, 37.45], [-2.28, -8.15, 48.6], [-2.24, -5.89, 48.29], [-4.33, -8.04, 47.61], [-0.17, -5.96, 47.21], [-1.84, -7.69, 46.45], [-3.5, -9.42, 45.91], [-1.49, -5.08, 45.45], [-3.7, -7.37, 44.53], [-1.36, -7.2, 44.2], [-4.0, -9.94, 43.52], [-2.34, -8.21, 42.83], [-2.19, -5.83, 42.48], [-4.33, -8.07, 41.53], [-0.19, -5.97, 41.23], [-1.85, -7.71, 40.52], [-3.49, -9.42, 39.78], [-1.49, -5.07, 39.46], [-3.66, -7.36, 38.6], [-1.28, -7.1, 38.34], [-4.04, -10.12, 37.45], [-4.44, -5.92, 48.6], [-4.39, -3.66, 48.29], [-6.48, -5.81, 47.61], [-2.32, -3.72, 47.21], [-3.99, -5.45, 46.45], [-5.66, -7.18, 45.91], [-3.64, -2.84, 45.45], [-5.85, -5.14, 44.53], [-3.52, -4.96, 44.2], [-6.15, -7.7, 43.52], [-4.49, -5.98, 42.83], [-4.34, -3.59, 42.49], [-6.49, -5.84, 41.57], [-2.34, -3.73, 41.21], [-4.0, -5.46, 40.51], [-5.65, -7.19, 39.81], [-3.66, -2.84, 39.47], [-5.89, -5.14, 38.69], [-3.46, -4.85, 38.28], [-6.22, -7.78, 37.51], [-6.59, -3.68, 48.6], [-6.55, -1.42, 48.29], [-0.02, -3.57, 47.61], [-4.48, -1.48, 47.21], [-6.14, -3.21, 46.45], [0.8, -4.94, 45.91], [-5.79, -0.6, 45.45], [-8.0, -2.9, 44.53], [-5.67, -2.72, 44.2], [0.3, -5.47, 43.52], [-6.65, -3.74, 42.84], [-6.49, -1.35, 42.51], [-0.05, -3.6, 41.58], [-4.47, -1.5, 41.24], [-6.16, -3.23, 40.57], [0.79, -4.96, 39.87], [-5.78, -0.59, 39.58], [-8.0, -2.92, 38.72], [-5.62, -2.7, 38.39], [0.27, -5.49, 37.53]], "relaxed_positions_A": [[-4.3, -7.45, 7.4], [-2.15, -6.21, 9.16], [-4.3, -4.97, 11.01], [0.0, -7.46, 12.84], [-2.15, -6.22, 14.6], [-4.31, -4.97, 17.71], [0.0, -7.46, 19.47], [-2.15, -6.22, 21.31], [-4.31, -4.97, 23.16], [-2.15, -3.73, 24.92], [-2.15, -6.22, 28.02], [-4.31, -4.97, 29.78], [-4.3, -7.47, 31.59], [-2.32, -6.21, 32.99], [-4.47, -5.75, 36.41], [-6.45, -3.72, 7.4], [-4.3, -2.48, 9.16], [-6.45, -1.24, 11.01], [-2.15, -3.73, 12.84], [-4.31, -2.49, 14.6], [-6.46, -1.24, 17.71], [-2.15, -3.73, 19.47], [-4.31, -2.49, 21.31], [-6.46, -1.24, 23.16], [-4.31, 0.0, 24.92], [-4.31, -2.49, 28.02], [-6.46, -1.24, 29.78], [-6.51, -3.65, 31.68], [-3.79, -2.68, 35.05], [-6.66, -1.59, 36.59], [0.01, -7.45, 7.4], [-6.45, -6.21, 9.16], [0.0, -4.97, 11.01], [-4.31, -7.46, 12.84], [-6.46, -6.22, 14.6], [0.0, -4.97, 17.71], [-4.31, -7.46, 19.47], [-6.46, -6.22, 21.31], [0.0, -4.97, 23.16], [-6.46, -3.73, 24.92], [-6.46, -6.22, 28.02], [0.0, -4.97, 29.78], [-0.19, -7.46, 31.73], [1.39, -6.81, 34.98], [-0.62, -4.42, 35.25], [-2.14, -3.72, 7.4], [0.01, -2.48, 9.16], [-2.15, -1.24, 11.01], [-6.46, -3.73, 12.84], [0.0, -2.49, 14.6], [-2.15, -1.24, 17.71], [-6.46, -3.73, 19.47], [0.0, -2.49, 21.31], [-2.15, -1.24, 23.16], [0.0, 0.0, 24.92], [0.0, -2.49, 28.02], [-2.15, -1.24, 29.78], [-2.17, -3.87, 31.65], [-7.63, -1.82, 33.34], [-1.65, -0.8, 35.96], [-2.14, -11.18, 7.4], [0.01, -9.94, 9.16], [-2.15, -8.7, 11.01], [2.15, -11.19, 12.84], [0.0, -9.94, 14.6], [-2.15, -8.7, 17.71], [2.15, -11.19, 19.47], [0.0, -9.94, 21.31], [-2.15, -8.7, 23.16], [0.0, -7.46, 24.92], [0.0, -9.94, 28.02], [-2.15, -8.7, 29.78], [-2.12, -11.2, 31.41], [0.09, -9.37, 33.85], [-2.02, -8.34, 36.4], [-6.45, -11.18, 7.4], [-4.3, -9.94, 9.16], [-6.45, -8.7, 11.01], [-2.15, -11.19, 12.84], [-4.31, -9.94, 14.6], [-6.46, -8.7, 17.71], [-2.15, -11.19, 19.47], [-4.31, -9.94, 21.31], [-6.46, -8.7, 23.16], [-4.31, -7.46, 24.92], [-4.31, -9.94, 28.02], [-6.46, -8.7, 29.78], [-0.08, 0.05, 31.61], [-2.88, -11.14, 34.01], [-5.55, -9.47, 35.33], [-0.08, -10.45, 48.62], [-0.04, -8.19, 48.31], [-2.13, -10.34, 47.63], [-6.59, -8.25, 47.23], [0.36, -9.98, 46.47], [-3.46, -0.53, 45.93], [0.71, -7.37, 45.47], [-1.5, -9.67, 44.55], [0.83, -9.49, 44.22], [-3.96, -1.05, 43.54], [-0.14, -10.49, 42.87], [0.0, -8.12, 42.52], [-2.12, -10.33, 41.6], [-6.58, -8.25, 41.24], [0.36, -10.0, 40.57], [-3.45, -0.54, 39.85], [0.7, -7.42, 39.51], [-1.5, -9.74, 38.68], [0.86, -9.43, 38.39], [-4.09, -1.18, 37.52], [-0.08, -1.5, 48.62], [-6.5, -10.43, 48.31], [-2.13, -1.39, 47.63], [-4.43, -10.49, 47.23], [-8.25, -1.03, 46.47], [-1.31, -2.77, 45.93], [-5.75, -9.61, 45.47], [-1.5, -0.72, 44.55], [-7.78, -0.54, 44.22], [-1.8, -3.29, 43.54], [-0.14, -1.55, 42.87], [-6.44, -10.34, 42.52], [-2.13, -1.41, 41.59], [-4.44, -10.47, 41.25], [-8.27, -1.05, 40.57], [-1.32, -2.77, 39.83], [-5.77, -9.65, 39.47], [-1.47, -0.71, 38.68], [-7.77, -0.47, 38.39], [-1.8, -3.33, 37.47], [-2.24, -8.21, 48.62], [-2.19, -5.95, 48.31], [-4.28, -8.1, 47.63], [-0.13, -6.02, 47.23], [-1.79, -7.74, 46.47], [-3.46, -9.48, 45.93], [-1.44, -5.14, 45.47], [-3.65, -7.43, 44.55], [-1.32, -7.25, 44.22], [-3.96, -10.0, 43.54], [-2.29, -8.25, 42.86], [-2.15, -5.89, 42.5], [-4.29, -8.11, 41.57], [-0.14, -6.02, 41.24], [-1.81, -7.75, 40.5], [-3.46, -9.49, 39.84], [-1.45, -5.16, 39.5], [-3.68, -7.46, 38.64], [-1.24, -7.15, 38.3], [-3.99, -10.15, 37.52], [-4.39, -5.97, 48.62], [-4.35, -3.72, 48.31], [-6.43, -5.87, 47.63], [-2.28, -3.78, 47.23], [-3.94, -5.51, 46.47], [-5.61, -7.24, 45.93], [-3.6, -2.9, 45.47], [-5.8, -5.19, 44.55], [-3.47, -5.02, 44.22], [-6.11, -7.76, 43.54], [-4.44, -6.01, 42.85], [-4.29, -3.65, 42.51], [-6.44, -5.88, 41.59], [-2.29, -3.77, 41.23], [-3.97, -5.5, 40.49], [-5.62, -7.25, 39.85], [-3.62, -2.88, 39.52], [-5.87, -5.21, 38.68], [-3.38, -4.86, 38.29], [-6.16, -7.86, 37.53], [-6.54, -3.74, 48.62], [-6.5, -1.48, 48.31], [0.03, -3.63, 47.63], [-4.43, -1.54, 47.23], [-6.1, -3.27, 46.47], [0.85, -5.0, 45.93], [-5.75, -0.66, 45.47], [-7.96, -2.96, 44.55], [-5.62, -2.78, 44.22], [0.35, -5.53, 43.54], [-6.6, -3.78, 42.86], [-6.44, -1.4, 42.53], [0.01, -3.65, 41.58], [-4.42, -1.53, 41.27], [-6.12, -3.28, 40.56], [0.83, -5.01, 39.86], [-5.76, -0.66, 39.61], [-7.96, -2.95, 38.68], [-5.59, -2.74, 38.38], [0.28, -5.57, 37.54]], "largest_force_eV_per_A": 0.068}, "notes_on_the_results": {"warnings": ["Spin–orbit coupling may close or invert Bi₂Te₂Se's gap, so its edges may be out by a few tenths of an eV.", "The joined cell has rearranged, moving an atom of Bi in Bi₂Te₂Se by 1.9 Å, and another search could end elsewhere.", "The comparison with measurements had no search of the whole zone, and took every spin–orbit shift from r²SCAN, so it doesn't test how the edges of Bi₂Te₂Se are found here.", "Another pair of endings ties with the first, in this ranking or in the potential's alone, so its values could have come first."], "why_null": "Values of electron_barrier_eV, hole_barrier_eV, interface_dipole_eV and other_endings that aren't known to be sound are left out."}, "run_times": ["structure search with the learned potential PET-MAD and D3 (190 atoms): 421 s on 16 vCPUs (Intel Xeon).", "r²SCAN+rVV10 potentials and edges of a bulk crystal in our DFT code (5 atoms): 8 s on 16 vCPUs (AMD EPYC).", "HSE06 band edges of a bulk crystal in our DFT code (5 atoms): 10 s on 16 vCPUs (AMD EPYC).", "r²SCAN+rVV10 relaxation of a slab in our DFT code, 7 runs (90 to 190 atoms): 69 to 2,939 s each on 16 vCPUs (Intel Xeon).", "r²SCAN+rVV10 single point of a slab in our DFT code, 3 runs (190 atoms): 320 to 667 s each on 60 vCPUs (AMD EPYC, Intel Xeon).", "r²SCAN+rVV10 single point of a slab in our DFT code, 4 runs (90 to 100 atoms): 73 to 378 s each on 16 vCPUs (Intel Xeon).", "HSE06 band edges of Bi₂Te₂Se, at listed points and over the zone, in our DFT code (5 atoms): 17 s on 16 vCPUs (Intel Xeon).", "HSE06 band edges of Bi₂Te₂Se over the zone, without and with spin–orbit coupling, each started from r²SCAN, in our DFT code (5 atoms): 172 s on 16 vCPUs (Intel Xeon)."]}